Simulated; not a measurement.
{"series": "Adsorption of C2H6 on monoclinic HfO₂(-111)", "what_changes": "how the surface is ended", "about": "These values are gathered from the members' own records, and the series may have further members that aren't given here. A pair of members is compared in the methods that have both. The methods disagree on it if two put it in opposite orders, each by more than any stated margin, and it's otherwise too close to tell if one is within that margin. Signs are counted likewise. A percentage is null where the mean size is within the margin. Agreement between methods doesn't show that they're right.", "quantities": [{"quantity": "adsorption energy, in eV", "methods_and_checks": ["Plane-wave PAW DFT, with one adsorbate in a periodic slab's cell. A learned potential proposed the poses, r²SCAN+rVV10 relaxed the best, and the other functionals took its lowest structure, which they relaxed again on metals and left as it was elsewhere, so another form may be lower in them. Each value is for the lowest structure found in which the adsorbate stays whole, counted from the clean slab and the free adsorbate, and is negative for binding. A member that reacted in every start, or in effect in its lowest structure, is missing. Reactions weren't searched for and no barrier was calculated, so a member with no remark on a lower product may be only metastable too. Members can also differ in their cell, as each one's coverage shows, and unlike surfaces in their slab's thickness and in how fully they're ended."], "members": [{"member": "bare monoclinic HfO₂(-111)", "note": "0.8 per nm²; H partly bonded to the surface's Hf at 2.58 Å", "r²SCAN+rVV10": -0.43, "rev-vdW-DF2": -0.32, "RPBE-D3": -0.33, "HSE06-D3": -0.45, "ωB97M-V": -0.45}, {"member": "chlorinated monoclinic HfO₂(-111), with 2.3 terminal Cl and 6.9 bridging Cl per nm²", "note": "0.8 per nm²; no bond to the surface; its class is unchecked against measurements", "r²SCAN+rVV10": -0.23, "rev-vdW-DF2": -0.21, "RPBE-D3": -0.25, "HSE06-D3": -0.28, "ωB97M-V": -0.27}, {"member": "fluorinated monoclinic HfO₂(-111), with 18.3 F per nm²", "note": "0.8 per nm²; no bond to the surface; counted from a metastable form of the clean slab; its class is unchecked against measurements", "r²SCAN+rVV10": -0.27, "rev-vdW-DF2": -0.19, "RPBE-D3": -0.22, "HSE06-D3": -0.28, "ωB97M-V": -0.29}, {"member": "hydroxylated monoclinic HfO₂(-111), with 2.3 terminal OH and 2.3 bridging OH per nm²", "note": "0.8 per nm²; H partly bonded to the surface's Hf at 2.58 Å; its class is unchecked against measurements", "r²SCAN+rVV10": -0.39, "rev-vdW-DF2": -0.28, "RPBE-D3": -0.3, "HSE06-D3": -0.42, "ωB97M-V": -0.41}, {"member": "hydroxylated monoclinic HfO₂(-111), with 2.3 terminal OH, 2.3 bridging OH and 2.3 H₂O per nm²", "note": "0.8 per nm²; H partly bonded to the surface's Hf at 2.62 Å; its class is unchecked against measurements", "r²SCAN+rVV10": -0.39, "rev-vdW-DF2": -0.28, "RPBE-D3": -0.33, "HSE06-D3": -0.39, "ωB97M-V": -0.4}], "agreement": {"margin": 0.05, "all methods": {"on_each_member's_sign": {"agree": 5, "disagree": 0}, "on_each_pair's_order": {"agree": 5, "disagree": 0, "too_close_to_tell": 5}}, "rev-vdW-DF2 against r²SCAN+rVV10": {"on_each_member's_sign": {"agree": 5, "disagree": 0}, "on_each_pair's_order": {"agree": 6, "disagree": 0, "too_close_to_tell": 4}, "mean_difference": 0.086, "mean_absolute_difference_as_percent_of_the_mean_size": 25.1, "mean_absolute_difference_in_changes_between_members_as_percent_of_their_mean_size": 40.4}, "RPBE-D3 against r²SCAN+rVV10": {"on_each_member's_sign": {"agree": 5, "disagree": 0}, "on_each_pair's_order": {"agree": 5, "disagree": 0, "too_close_to_tell": 5}, "mean_difference": 0.056, "mean_absolute_difference_as_percent_of_the_mean_size": 18.7, "mean_absolute_difference_in_changes_between_members_as_percent_of_their_mean_size": 53.8}, "HSE06-D3 against r²SCAN+rVV10": {"on_each_member's_sign": {"agree": 5, "disagree": 0}, "on_each_pair's_order": {"agree": 6, "disagree": 0, "too_close_to_tell": 4}, "mean_difference": -0.022, "mean_absolute_difference_as_percent_of_the_mean_size": 6.4, "mean_absolute_difference_in_changes_between_members_as_percent_of_their_mean_size": 23.1}, "ωB97M-V against r²SCAN+rVV10": {"on_each_member's_sign": {"agree": 5, "disagree": 0}, "on_each_pair's_order": {"agree": 6, "disagree": 0, "too_close_to_tell": 4}, "mean_difference": -0.022, "mean_absolute_difference_as_percent_of_the_mean_size": 6.4, "mean_absolute_difference_in_changes_between_members_as_percent_of_their_mean_size": 11.5}}}]}